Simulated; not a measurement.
{"series": "Adsorption of CF2 on NHx-ended nitrides", "what_changes": "the nitride", "about": "These values are gathered from the members' own records, and the series may have further members that aren't given here. A pair of members is compared in the methods that have both. The methods disagree on it if two put it in opposite orders, each by more than any stated margin, and it's otherwise too close to tell if one is within that margin. Signs are counted likewise. A percentage is null where the mean size is within the margin. Agreement between methods doesn't show that they're right.", "quantities": [{"quantity": "adsorption energy, in eV", "methods_and_checks": ["Plane-wave PAW DFT, with one adsorbate in a periodic slab's cell. A learned potential proposed the poses, r²SCAN+rVV10 relaxed the best, and the other functionals took its lowest structure, which they relaxed again on metals and left as it was elsewhere, so another form may be lower in them. Each value is for the lowest structure found in which the adsorbate stays whole, counted from the clean slab and the free adsorbate, and is negative for binding. A member that reacted in every start, or in effect in its lowest structure, is missing. Reactions weren't searched for and no barrier was calculated, so a member with no remark on a lower product may be only metastable too. Members can also differ in their cell, as each one's coverage shows, and unlike surfaces in their slab's thickness and in how fully they're ended."], "members": [{"member": "AlN(0001), with NH₂ on three in four of the top Al atoms and NH₃ on the rest", "note": "1.0 per nm²; C bonded to the surface's N at 1.53 Å, hydrogen-bonded; the search also met a lower product of a reaction, at -2.91 eV in r²SCAN+rVV10; its class is unchecked against measurements", "r²SCAN+rVV10": -0.64, "rev-vdW-DF2": -0.52, "RPBE-D3": -0.39, "HSE06-D3": -0.58, "ωB97M-V": -0.34}, {"member": "TiN(111), with a full layer of NH in the places of the next N", "note": "1.1 per nm²; C bonded to the surface's Ti at 2.11 Å; the search also met a lower product of a reaction, at -3.36 eV in r²SCAN+rVV10; its class is unchecked against measurements", "r²SCAN+rVV10": -1.43, "rev-vdW-DF2": -1.33, "vdW-DF2": -0.88}, {"member": "GaN(0001), with NH₂ on three in four of the top Ga atoms and NH₃ on the rest", "note": "1.0 per nm²; C bonded to the surface's N at 1.57 Å, hydrogen-bonded; the search also met a lower product of a reaction, at -2.78 eV in r²SCAN+rVV10; its class is unchecked against measurements; its own record has a doubt. ", "r²SCAN+rVV10": -0.33, "rev-vdW-DF2": -0.23, "RPBE-D3": -0.07, "HSE06-D3": -0.23, "ωB97M-V": -0.02}, {"member": "θ-TaN(0001), with a full layer of NH in the places of the next N", "note": "1.1 per nm²; C bonded to the surface's N at 1.25 Å, with 1 N–H bond of the slab opened; the search also met a lower product of a reaction, at -3.35 eV in r²SCAN+rVV10; its class is unchecked against measurements", "r²SCAN+rVV10": -2.06, "rev-vdW-DF2": -1.72, "vdW-DF2": -1.24}], "agreement": {"margin": 0.05, "all methods": {"on_each_member's_sign": {"agree": 3, "disagree": 0, "too_close_to_tell": 1}, "on_each_pair's_order": {"agree": 6, "disagree": 0}}, "rev-vdW-DF2 against r²SCAN+rVV10": {"on_each_member's_sign": {"agree": 4, "disagree": 0}, "on_each_pair's_order": {"agree": 6, "disagree": 0}, "mean_difference": 0.165, "mean_absolute_difference_as_percent_of_the_mean_size": 14.8, "mean_absolute_difference_in_changes_between_members_as_percent_of_their_mean_size": 12.4}, "RPBE-D3 against r²SCAN+rVV10": {"on_each_member's_sign": {"agree": 2, "disagree": 0}, "on_each_pair's_order": {"agree": 1, "disagree": 0}, "mean_difference": 0.255, "mean_absolute_difference_as_percent_of_the_mean_size": 52.6, "mean_absolute_difference_in_changes_between_members_as_percent_of_their_mean_size": 3.2}, "HSE06-D3 against r²SCAN+rVV10": {"on_each_member's_sign": {"agree": 2, "disagree": 0}, "on_each_pair's_order": {"agree": 1, "disagree": 0}, "mean_difference": 0.08, "mean_absolute_difference_as_percent_of_the_mean_size": 16.5, "mean_absolute_difference_in_changes_between_members_as_percent_of_their_mean_size": 12.9}, "ωB97M-V against r²SCAN+rVV10": {"on_each_member's_sign": {"agree": 1, "disagree": 0, "too_close_to_tell": 1}, "on_each_pair's_order": {"agree": 1, "disagree": 0}, "mean_difference": 0.305, "mean_absolute_difference_as_percent_of_the_mean_size": 62.9, "mean_absolute_difference_in_changes_between_members_as_percent_of_their_mean_size": 3.2}, "vdW-DF2 against r²SCAN+rVV10": {"on_each_member's_sign": {"agree": 2, "disagree": 0}, "on_each_pair's_order": {"agree": 1, "disagree": 0}, "mean_difference": 0.685, "mean_absolute_difference_as_percent_of_the_mean_size": 39.3, "mean_absolute_difference_in_changes_between_members_as_percent_of_their_mean_size": 42.9}}}]}